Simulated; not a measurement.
{"property": "binding of a point defect to a dislocation", "host": "Nb", "host_structure": "bcc", "dislocation": "1/2⟨111⟩ 71° mixed dislocation", "burgers_vector": "1/2⟨111⟩, 2.83 Å long", "line": "⟨111⟩", "glide_plane": "{110}", "defect": "interstitial Nb", "series": ["Interstitials at the 1/2⟨111⟩ 71° mixed dislocation in Nb, by defect", "Interstitial Nb at the dislocations of Nb, by dislocation", "Interstitial Nb at the 1/2⟨111⟩ 71° mixed dislocation in bcc elements, by host"], "definition": "The defect's energy in the perfect crystal less that at its best place found at the core, each over the same cell without it, so that a positive value means attraction. The defect is defined by the atoms added and removed, and may take any shape.", "cell": "A periodic cell of 414 atoms, 8.5 Å long along the line, has two straight dislocations of opposite sign. Each lies 19 Å from the nearest other, and the cell was strained to cancel its mean normal stresses across the line, which leaves shear stresses of up to 0.2 GPa. One dislocation takes the defect.", "method": "Plane-wave PAW DFT in our DFT code, at 0 K, with no vibrations or spin–orbit coupling. Every run has a cutoff of 330 eV (the middle of its fade, and below the program's default for many elements) and Gaussian smearing of 0.25 eV. PBEsol relaxed the structures, at its own lattice. The values in r²SCAN and RPBE are single points on those, scaled to each one's own volume. Each supercell's energy follows our DFT code's search for lower electronic states, magnetic ones included. The reference is a perfect supercell of 216 atoms with the same length along the line. Forces are under 0.02 eV/Å, with the atoms over 11 Å across the line from the defect held, on a 1×1×2 k-mesh that is shifted by a quarter step. Half-shifted meshes of 2×2×7 and 3×3×7 in the two cells, run from the same moments with no new search, change PBEsol's binding by +0.16 eV, which is added to each method's value. They also decide between places within 0.08 eV.", "search": "At the core the learned potential PET-MAD made 96 relaxations, from unlike hollows and other places and from random leaps. DFT relaxed 1 structures: the lowest of those. The perfect crystal was searched likewise, with 4 in DFT.", "known_errors": "This kind of calculation narrowly missed its check against measurements. r²SCAN gave 9 of 13 bindings within a factor of 1.5 (median error 18%), while H in Al, N in Fe, O in Ta and Ag in Al were 36 to 70% too weak. Differences between like cases had 13 of 16 signs right, but a median error of 53%, where 50% was allowed. That covers only the hosts Al, Fe, Ni, Cu, Ag, Ta and W. In a test with embedded-atom potentials, this cell bound a vacancy 14% more strongly in W and 15% more strongly in Fe than a cell over twice as wide. In 5 DFT repeats, a line at least half as long again changed the binding by 0.015 eV (3%) on average. In 11 random cases, a search twice as wide and from another seed changed none by over 0.03 eV (3%). On nine bindings in Al, Cu, Mo and W, eight of them in smaller cells, r²SCAN in VASP differed by 0.012 eV (2%) on average, and by at most 0.035 eV (9%). On 27 in Al, Nb and Ta it differed by 0.029 eV (4%) on average, and most for Fe, whose moments differed too: by 0.12 eV (14%) in Ta, and by 0.23 eV in Nb, where our DFT code found no binding. In 58 tests of r²SCAN, PBEsol and RPBE on small cells, these settings gave forces within 0.5% of those at 600 eV with the default cores.", "doubts": ["Some of these results are doubtful; see the notes after them."], "binding_energy_eV": {"PBEsol": 3.26, "r²SCAN": 3.01, "RPBE": 3.09}, "agreement": "All find attraction. They span 0.25 eV, or 8% of their mean size.", "structures_in_PBEsol": {"about": "Of the main states. Atoms are given in Å from the middle of the defect, with z along the line, and at the core y normal to {110}. The crystal's nearest neighbours are 2.83 Å apart. An interstitial's clean site is the six nearest atoms of the clean cell.", "clean_core": {"atoms_unlike_the_crystal's_by_common_neighbour_analysis_in_2.83_ang_of_line": {"other": 4}}, "at_the_core": {"ang_from_the_core's_middle": 1.6, "side": "away from the extra half-plane (stretched)", "clean_site's_Voronoi_volume_percent_over_the_crystal's": 5.3, "nearest_atoms": "a central Nb with 10 Nb at 2.44–3.08 Å", "host_atoms_that_moved_over_0.3_bonds": 1, "moment_added_to_the_cell_muB": 0.0, "atoms": ["Nb 0.00 -0.01 0.00", "Nb -2.31 0.25 -0.75", "Nb 2.33 0.27 0.72", "Nb -1.27 -2.32 0.97", "Nb 1.29 -2.31 -0.98", "Nb -0.01 2.46 -1.46", "Nb 0.03 2.46 1.45", "Nb -1.70 0.30 2.30", "Nb 1.72 0.31 -2.31", "Nb 1.19 -2.17 1.83", "Nb -1.17 -2.18 -1.84", "Nb 1.62 0.30 3.43", "Nb -1.60 0.29 -3.45", "Nb -2.94 2.63 0.40", "Nb 2.97 2.64 -0.42", "Nb -3.72 -2.06 0.14"]}, "in_the_perfect_crystal": {"nearest_atoms": "8 Nb at 1.15–2.92 Å from the defect's middle", "host_atoms_that_moved_over_0.3_bonds": 1, "moment_added_to_the_cell_muB": 0.0, "atoms": ["Nb 0.54 0.94 -0.36", "Nb -0.59 -1.04 0.40", "Nb -0.05 -0.08 -2.83", "Nb 2.67 -0.13 1.01", "Nb -1.45 2.26 1.01", "Nb -0.03 -0.05 2.89", "Nb -2.75 0.00 -0.96", "Nb 1.37 -2.39 -0.96", "Nb 1.35 2.33 1.92", "Nb 2.73 -0.03 -1.94", "Nb -1.39 2.36 -1.94", "Nb -1.42 -2.46 -1.87", "Nb -2.80 -0.10 1.99", "Nb 1.32 -2.48 1.99", "Nb 1.66 2.89 -1.23", "Nb -1.72 -2.98 1.27"]}}, "notes_on_the_results": {"doubts": ["A self-interstitial's strain reaches much farther than those of the solutes on which the cells were tested. A dislocation with an edge component can absorb it as a step of climb, so the value is for one in each cell's length of line."]}, "run_times": ["PBEsol relaxation of the host alone in the dipole's cell, with a search for lower electronic states, in our DFT code (414 atoms): 89 s on one H100.", "a search of a defect's sites and shapes, with the learned potential PET-MAD, 2 runs (216 to 414 atoms): 191 to 509 s each on 16 vCPUs (AMD EPYC 9755, Intel Xeon).", "PBEsol relaxation of the defect in the dipole's cell, with a search for lower electronic states, in our DFT code (415 atoms): 96 s on one H100.", "PBEsol single point of the host alone in the dipole's cell, on a finer mesh, in our DFT code (414 atoms): 35 s on one H100.", "PBEsol single point of the defect in the dipole's cell, on a finer mesh, in our DFT code (415 atoms): 30 s on one H100.", "r²SCAN single point of the defect in the dipole's cell, with a search for lower electronic states, in our DFT code (415 atoms): 129 s on one H100.", "r²SCAN single point of the host alone in the dipole's cell, with a search for lower electronic states, in our DFT code (414 atoms): 125 s on one H100.", "RPBE single point of the defect in the dipole's cell, with a search for lower electronic states, in our DFT code (415 atoms): 71 s on one H100.", "RPBE single point of the host alone in the dipole's cell, with a search for lower electronic states, in our DFT code (414 atoms): 71 s on one H100.", "PBEsol relaxation of the host alone in the perfect supercell, with a search for lower electronic states, in our DFT code (216 atoms): 707 s on 16 vCPUs (AMD EPYC).", "PBEsol relaxation of the defect in the perfect supercell, with a search for lower electronic states, in our DFT code, 4 runs (217 atoms): 27 to 30 s each on one H100.", "PBEsol single point of the host alone in the perfect supercell, on a finer mesh, in our DFT code (216 atoms): 22 s on one H200.", "PBEsol single point of the defect in the perfect supercell, on a finer mesh, in our DFT code (217 atoms): 19 s on one H100.", "r²SCAN single point of the defect in the perfect supercell, with a search for lower electronic states, in our DFT code (217 atoms): 40 s on one H100.", "r²SCAN single point of the host alone in the perfect supercell, with a search for lower electronic states, in our DFT code (216 atoms): 1,597 s on 16 vCPUs (AMD EPYC).", "RPBE single point of the defect in the perfect supercell, with a search for lower electronic states, in our DFT code (217 atoms): 24 s on one H100.", "RPBE single point of the host alone in the perfect supercell, with a search for lower electronic states, in our DFT code (216 atoms): 891 s on 16 vCPUs (AMD EPYC)."]}